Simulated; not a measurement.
{"formula": "La2CuZnAl6", "space_group": "P4mm", "property": "plasma frequency and Fermi velocity", "method": {"name": "r²SCAN", "program": "The DFT code and BoltzTraP2 26.3.1", "known_error": "In our tests on 28 metals, its plasma frequencies missed the measured ones by 13% in the median and were mostly too high, most of all in the magnets Fe and FeSn, at 1.7 and 2.6 times the measured."}, "notes": ["BoltzTraP2 interpolated the bands from 654 irreducible k-points. The sums over the Fermi surface are at 300 K, without spin–orbit coupling. The plasma frequency is Drude's, unscreened. All electrons are taken to have one mean free path λ, which isn't calculated. Correlations that make electrons heavier are left out."], "structure": {"cell": {"a": 4.296, "c": 10.793}, "sites": [["La", "1a", 0, 0, 0], ["La", "1b", 0.5, 0.5, 0.4976], ["Cu", "1a", 0, 0, 0.3681], ["Zn", "1b", 0.5, 0.5, 0.8746], ["Al", "1a", 0, 0, 0.5924], ["Al", "1b", 0.5, 0.5, 0.1045], ["Al", "2c", 0.5, 0, 0.2536], ["Al", "2c", 0.5, 0, 0.7442]], "relaxed_in": "r²SCAN", "starting_structure": "a guess, made by putting other elements into another crystal's structure, and relaxing or resizing it with learned potentials"}, "values": {"plasma_frequency_eV": 3.29, "rms_fermi_velocity_1e5_m_per_s": 6.42, "resistivity_times_mean_free_path_1e-16_ohm_m2": 32.8, "lowest_plasma_frequency_eV": 2.18, "highest_plasma_frequency_eV": 3.73, "resistivity_times_mean_free_path_along_best_axis_1e-16_ohm_m2": 27.1, "resistivity_times_mean_free_path_along_worst_axis_1e-16_ohm_m2": 57.0}, "ground_state": {"method": "r²SCAN", "program": "dft", "energy_above_hull_meV_per_atom": 0, "magnetic_order": "none"}, "notes_on_the_results": {"notes": ["The plasma frequency is 3.73 eV in the ab plane and 2.18 along c, with a root mean square of 3.29. On their own k-mesh, these sums have 0.20 states per eV and atom at the Fermi level.", "The resistivity times λ is 27.1 × 10⁻¹⁶ Ω m² in the ab plane and 57.0 along c, with a harmonic mean of 32.8."]}, "run_times": {"this_property": ["r²SCAN single point with band energies (10 atoms, 256 k-points, bands at 50 k-points): 26 s on 4 vCPUs (AMD EPYC).", "r²SCAN single point with band energies, 6 runs (10 atoms, 256 k-points): from 11 s (bands at 105 k-points) to 34 s (bands at 320 k-points) on 16 vCPUs (AMD EPYC), summing to 2.2 min.", "BoltzTraP2, band interpolation and Boltzmann transport, 4 runs (10 atoms, 6 bands): from 4 s (50 irreducible k-points) to 9 s (654 irreducible k-points) on 4 vCPUs (AMD EPYC), summing to 26 s.", "Together these used 39 vCPU-minutes."]}}